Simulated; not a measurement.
{"material": "amorphous Si₆₃La₂₀Al₁₇ oxynitride with 40% N", "family": "silicate, aluminate and oxynitride glasses", "design": {"Al": 17, "Mg": 0, "Sr": 0, "La": 20, "Y": 0, "Sc": 0, "Ta": 0, "Ti": 0, "nitrogen": 40}, "nominal_atomic_percent": {"Si": 25.07, "La": 7.96, "Al": 6.77, "O": 36.12, "N": 24.08}, "method": "One small cell of this glass, which a learned potential quenched from the melt. r²SCAN in the DFT code relaxed the atoms without spin, in a cell whose volume the potential had set, and HSE06 was run on the result. A gap lies between a cell's highest filled and lowest empty levels at Γ, so tail and defect states count. The formation energy is from the elements' crystals and O₂ and N₂ molecules, with no correction. The quench is many orders of magnitude faster than any real melt's, and the glass has no hydrogen or pores, so a deposited film may be denser or lighter. This composition may crystallise, unmix or lose nitrogen when it is really melted.", "check_against_measurements": "None of these values has been checked against measurements.", "atoms_in_the_cell": {"Al": 6, "La": 7, "N": 19, "O": 29, "Si": 19}, "shows_crystalline_order": false, "formation_energy_ev_per_atom": -2.371, "r2scan_gap_ev": 3.66, "hse06_gap_ev": 4.605, "relaxation": {"converged": true, "steps": 9, "energy_change_ev": -0.108, "largest_force_left_ev_per_angstrom": 0.042}, "structure_from_the_learned_potential": {"cubic_cell_side_angstrom": 10.152, "positions_angstrom": {"Al": [[4.889, 7.3, 7.579], [0.317, 6.92, 7.546], [9.945, 9.943, 8.797], [3.532, 7.079, 10.12], [4.185, 2.082, 1.045], [9.497, 4.423, 3.775]], "La": [[5.604, 3.63, 8.139], [9.384, 3.369, 7.003], [1.374, 9.909, 1.507], [9.015, 8.106, 4.457], [2.576, 9.333, 6.952], [6.868, 1.1, 4.363], [5.514, 7.819, 4.159]], "N": [[5.149, 6.21, 0.477], [2.438, 5.887, 9.227], [5.662, 3.393, 0.809], [7.515, 2.448, 9.162], [0.455, 5.887, 1.118], [6.533, 6.833, 8.226], [2.803, 4.165, 4.842], [3.126, 4.304, 1.809], [8.074, 7.016, 0.569], [1.865, 6.406, 6.544], [0.913, 1.964, 5.682], [2.257, 3.586, 7.458], [4.37, 2.343, 3.234], [4.087, 8.431, 8.952], [6.488, 8.769, 0.093], [0.321, 3.346, 2.528], [1.16, 3.545, 9.999], [0.072, 4.92, 5.298], [9.783, 0.651, 3.368]], "O": [[9.295, 9.563, 0.298], [4.361, 8.139, 6.149], [1.251, 1.069, 8.793], [2.355, 1.848, 1.417], [0.412, 8.127, 2.606], [8.465, 2.978, 4.048], [7.684, 8.913, 2.531], [0.69, 8.524, 8.26], [8.23, 4.406, 0.715], [5.04, 5.05, 3.097], [8.031, 1.998, 1.724], [2.59, 7.618, 1.387], [8.915, 7.125, 6.795], [8.69, 5.774, 2.973], [6.915, 1.975, 6.672], [7.536, 4.69, 7.092], [0.709, 9.392, 5.46], [5.793, 0.432, 8.422], [8.62, 0.346, 7.847], [4.476, 0.365, 0.67], [2.248, 0.465, 3.79], [6.81, 6.603, 5.47], [4.299, 5.563, 7.372], [10.074, 5.506, 8.564], [3.642, 2.438, 9.38], [3.539, 1.644, 5.742], [1.887, 6.328, 3.656], [7.213, 9.286, 5.088], [4.761, 10.034, 4.088]], "Si": [[2.078, 2.565, 8.932], [8.867, 5.768, 1.346], [1.615, 5.497, 5.069], [7.24, 1.165, 8.083], [4.86, 4.815, 1.407], [7.968, 8.727, 0.957], [0.977, 5.233, 9.773], [1.664, 3.348, 1.489], [0.765, 0.657, 4.635], [2.33, 2.84, 5.879], [3.73, 1.097, 4.142], [5.169, 9.627, 9.644], [1.355, 6.879, 2.204], [3.785, 3.945, 3.425], [6.539, 7.058, 9.916], [2.697, 5.353, 7.629], [9.295, 2.156, 2.811], [7.486, 6.314, 6.912], [7.361, 3.017, 0.585]]}}, "structure_relaxed_by_dft": {"cubic_cell_side_angstrom": 10.152, "positions_angstrom": {"Al": [[4.908, 7.299, 7.54], [0.319, 6.934, 7.563], [9.939, 9.957, 8.774], [3.54, 7.06, 10.112], [4.166, 2.064, 1.013], [9.483, 4.427, 3.792]], "La": [[5.668, 3.765, 8.202], [9.421, 3.368, 7.011], [1.349, 9.892, 1.51], [9.018, 8.119, 4.437], [2.598, 9.346, 6.937], [6.805, 1.18, 4.436], [5.558, 7.863, 4.111]], "N": [[5.154, 6.196, 0.486], [2.434, 5.889, 9.214], [5.649, 3.382, 0.83], [7.5, 2.432, 9.21], [0.455, 5.869, 1.098], [6.526, 6.773, 8.228], [2.786, 4.175, 4.839], [3.109, 4.29, 1.804], [8.091, 6.994, 0.55], [1.862, 6.424, 6.542], [0.92, 1.948, 5.69], [2.234, 3.594, 7.454], [4.326, 2.343, 3.211], [4.112, 8.4, 8.937], [6.501, 8.751, 0.102], [0.329, 3.351, 2.561], [1.139, 3.531, 9.99], [0.055, 4.929, 5.317], [9.805, 0.642, 3.367]], "O": [[9.302, 9.573, 0.287], [4.357, 8.138, 6.122], [1.256, 1.075, 8.767], [2.33, 1.834, 1.404], [0.401, 8.105, 2.555], [8.495, 2.965, 4.097], [7.707, 8.866, 2.528], [0.714, 8.54, 8.274], [8.21, 4.391, 0.748], [5.012, 5.034, 3.1], [8.022, 1.993, 1.776], [2.609, 7.588, 1.392], [8.924, 7.173, 6.811], [8.718, 5.789, 2.97], [6.896, 2.024, 6.723], [7.595, 4.715, 7.044], [0.683, 9.385, 5.471], [5.815, 0.384, 8.412], [8.616, 0.38, 7.836], [4.487, 0.351, 0.65], [2.254, 0.42, 3.813], [6.824, 6.644, 5.477], [4.289, 5.578, 7.352], [10.075, 5.48, 8.536], [3.633, 2.448, 9.374], [3.548, 1.663, 5.726], [1.843, 6.319, 3.646], [7.195, 9.336, 5.063], [4.762, 10.049, 4.082]], "Si": [[2.075, 2.562, 8.922], [8.874, 5.75, 1.344], [1.593, 5.507, 5.072], [7.23, 1.18, 8.105], [4.843, 4.805, 1.417], [7.995, 8.7, 0.957], [0.976, 5.223, 9.757], [1.642, 3.337, 1.483], [0.771, 0.645, 4.643], [2.326, 2.84, 5.881], [3.717, 1.096, 4.134], [5.186, 9.604, 9.637], [1.357, 6.861, 2.181], [3.754, 3.947, 3.425], [6.55, 7.045, 9.915], [2.695, 5.363, 7.615], [9.296, 2.153, 2.848], [7.522, 6.338, 6.909], [7.353, 2.998, 0.63]]}}, "run_times": ["a learned potential's quench at 7 K/ps in LAMMPS, 4 melts to a run, 4 runs (397 to 402 atoms): 4,284 to 4,327 s each on 4 vCPUs (AMD EPYC).", "a learned potential's quench of 6 small cells in LAMMPS (78 atoms): 190 s on 4 vCPUs (AMD EPYC).", "r²SCAN relaxation, 6 runs (78 to 80 atoms): 36 to 65 s each on 16 vCPUs (Intel Xeon).", "r²SCAN single point, 6 runs (78 to 80 atoms): 6 to 8 s each on 16 vCPUs (AMD EPYC).", "HSE06 single point, 6 runs (78 to 80 atoms): 12 to 32 s each on 16 vCPUs (AMD EPYC, Intel Xeon)."]}